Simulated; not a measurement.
{"formula": "YBO2Te", "space_group": "Cmc2_1", "property": "surface energy and band edges", "of": {"face": "(1 2 0)", "termination": "Y (out of YTe), with O at 0.61 Å, Te (out of YTe) at 1.04 Å and B at 1.35 Å beneath it as cut"}, "method": {"name": "r²SCAN on a slab", "program": "dft"}, "notes": ["The cut isn't flat, but goes round some atoms.", "The cut breaks 9.2 Y–Te (3.05 to 3.20 Å) bonds per nm², for the two new faces together.", "The slab is bare and stoichiometric. A learned potential (PET-OMat) chose its cut and starting positions, from which r²SCAN relaxed it.", "The values leave out spin–orbit coupling.", "The remaining notes are on the crystal's structure and ground state.", "The gap in r²SCAN is typically 20 to 30% too narrow, by our tests."], "caution": "Some of these results are doubtful; see the notes after them.", "values": {"surface_energy_J_per_m2": null, "ionisation_energy_eV": null, "electron_affinity_eV": null}, "structure": {"cell": {"a": 6.101, "b": 16.483, "c": 4.229}, "sites": [["Y", "4a", 0, 0.1783, 0], ["B", "4a", 0, 0.0403, 0.4151], ["O", "4a", 0, 0.0308, 0.0871], ["O", "4a", 0, 0.1164, 0.5153], ["Te", "4a", 0, 0.3227, 0.5057]], "relaxed_in": "r²SCAN", "starting_structure": "a guess, made by putting other elements into another crystal's structure, and relaxing or resizing it with learned potentials", "slab": {"atoms": 50, "thickness_A": 12.3, "surface_cell": {"a": 4.23, "b": 20.51, "gamma": 90.0}}}, "ground_state": {"method": "r²SCAN", "program": "dft", "energy_above_hull_meV_per_atom": 0, "magnetic_order": "none"}, "notes_on_the_results": {"notes": ["More than 3.5 Å below the face, neighbouring atoms move 1.1 Å against each other as the slab relaxes, so it may no longer be a piece of this crystal. So its figures are unreliable, and none is given as a value."], "on_the_method": {"known_error": "None applies, since it gives no value."}}, "run_times": {"this_property": ["The learned potential PET-OMat, first guess at the structure, which DFT may not use (10 atoms): 10 s on 4 vCPUs (AMD EPYC).", "The learned potential PET-OMat, screening and relaxations of candidate slabs, 3 runs (at most 128 atoms): from 47 s to 4.9 min (both of those: 1 face) on 16 vCPUs, summing to 10 min.", "r²SCAN relaxation in a fixed cell, 7 runs (cell with vacuum): from 14 s (40 atoms, 4 k-points, 6 steps) to 2.7 min (50 atoms, 4 k-points, 31 steps) on 16 vCPUs, summing to 6.0 min.", "r²SCAN single point, 7 runs (cell with vacuum): from 12 s (40 atoms, 15 k-points) to 31 s (50 atoms, 5 k-points) on 16 vCPUs, summing to 2.4 min.", "r²SCAN single point, 6 runs: from 13 s (10 atoms, 75 k-points) to 44 s (50 atoms, 3 k-points, cell with vacuum) on 4 vCPUs (Intel Xeon), summing to 2.5 min.", "r²SCAN single point with band energies, 3 runs (cell with vacuum): from 69 s (80 atoms, 5 k-points, bands at 15 k-points) to 89 s (60 atoms, 10 k-points, bands at 21 k-points) on 16 vCPUs, summing to 3.9 min.", "r²SCAN single point with band energies, 2 runs (10 atoms, bands at 1 k-point): 7 s (32 k-points) and 15 s (48 k-points) on 4 vCPUs (Intel Xeon).", "HSE06 single point with band energies (10 atoms, 48 k-points, bands at 1 k-point): 9 s on 16 vCPUs (AMD EPYC).", "HSE06 single point, 3 runs (cell with vacuum): from 48 s (30 atoms, 6 k-points) to 65 s (40 atoms, 3 k-points) on 16 vCPUs, summing to 2.7 min.", "Together these used 6.9 vCPU-hours.", "These runs were for 4 cuts of its faces together."]}}